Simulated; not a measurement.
{"formula": "Ca4BiO(PO4)3", "space_group": "P2_1/m", "property": "phonon spectrum", "method": {"name": "harmonic phonons by finite displacements in r²SCAN", "program": "Our DFT code for the forces and phonopy 4.13 for the interpolation, with our own scripts for the force constants and sums", "known_error": "In our tests of r²SCAN, 11 of 136 crystals with a measured structure had an imaginary mode, and in 7 crystals whose lowest mode was at 20i to 73i cm⁻¹, VASP's lay within 9 cm⁻¹ of it."}, "notes": ["The force constants are from frozen waves at 8 distinct wavevectors, on a superlattice that is at least 13 Å across.", "The LO–TO splitting is from Born charges and ε∞ found by perturbation theory in our DFT code with r²SCAN.", "The optical frequencies at Γ are without the shift of the longitudinal modes.", "The zone's boundary is listed only where a wave doubles the cell.", "The dispersion's lines are in the reciprocal axes of the conventional cell, and run from Γ up to the wave that doubles the primitive cell. A point with * is interpolated, which is least sure for the lowest branches, and can make a real mode imaginary. At ζ = 0 the longitudinal modes have their shift for that direction. Only the lowest and the highest modes are listed, and … stands for the rest.", "A negative frequency is an imaginary one.", "Wavevectors q are in the reciprocal axes of the conventional cell.", "The vibrations are calculated without spin–orbit coupling, which can shift them with such heavy atoms.", "The remaining notes are on the crystal's structure and ground state.", "With spin–orbit coupling a gap in r²SCAN is usually too narrow, so it needn't be nearer the real one than the gap without."], "caution": "Some of these results are doubtful; see the notes after them.", "values": {"has_imaginary_modes": true, "most_imaginary_frequency_cm-1": -38, "most_imaginary_at": "q = (1/2, 0, 0)", "highest_frequency_cm-1": 1149, "optical_frequencies_at_gamma_cm-1": [30, 55, 58, 62, 75, 75, 83, 84, 96, 98, 101, 111, 112, 120, 127, 136, 137, 139, 141, 142, 149, 152, 160, 167, 167, 169, 170, 176, 176, 191, 193, 194, 195, 200, 203, 206, 206, 207, 207, 208, 215, 217, 222, 225, 227, 230, 231, 232, 232, 238, 247, 250, 256, 257, 257, 265, 266, 267, 272, 272, 274, 275, 283, 296, 312, 386, 398, 403, 412, 415, 418, 422, 429, 438, 440, 444, 457, 459, 470, 538, 538, 550, 551, 554, 554, 558, 560, 563, 570, 573, 578, 580, 586, 592, 594, 597, 601, 608, 616, 942, 944, 951, 954, 957, 959, 969, 975, 981, 987, 1017, 1027, 1033, 1033, 1037, 1040, 1047, 1052, 1054, 1065, 1073, 1084, 1095, 1145], "highest_longitudinal_frequency_at_gamma_cm-1": 1149, "frequencies_at_zone_boundary_cm-1": {"q = (1/2, 0, 0)": [-38, 53, 60, 60, 67, 77, 80, 85, 88, 90, 101, 101, 104, 108, 110, 113, 115, 120, 126, 132, 137, 141, 145, 145, 152, 155, 155, 164, 165, 170, 171, 172, 188, 189, 191, 196, 196, 197, 199, 203, 207, 209, 214, 215, 215, 222, 224, 230, 233, 236, 238, 241, 246, 247, 252, 253, 255, 259, 261, 265, 274, 275, 278, 284, 291, 303, 308, 310, 387, 401, 406, 413, 415, 423, 424, 427, 428, 440, 444, 452, 468, 469, 544, 550, 551, 551, 554, 558, 558, 562, 562, 572, 577, 578, 583, 584, 591, 592, 595, 606, 616, 637, 941, 944, 951, 954, 957, 960, 969, 975, 981, 987, 1017, 1027, 1033, 1034, 1037, 1040, 1043, 1058, 1058, 1080, 1085, 1108, 1130, 1137], "q = (0, 0, 1/2)": [-23, 52, 55, 60, 64, 73, 77, 82, 83, 85, 91, 103, 108, 111, 118, 120, 123, 125, 128, 130, 132, 139, 141, 142, 148, 150, 154, 163, 165, 166, 173, 178, 186, 189, 190, 193, 196, 198, 200, 203, 204, 206, 220, 223, 223, 223, 227, 230, 231, 233, 240, 241, 241, 242, 244, 245, 252, 264, 266, 266, 274, 277, 283, 293, 296, 299, 304, 310, 389, 401, 403, 410, 413, 421, 434, 434, 437, 441, 442, 443, 462, 466, 543, 549, 550, 551, 554, 558, 558, 559, 562, 578, 579, 582, 585, 587, 588, 592, 597, 609, 610, 634, 942, 944, 951, 954, 957, 959, 969, 974, 981, 987, 1018, 1025, 1033, 1036, 1039, 1040, 1051, 1052, 1067, 1073, 1086, 1108, 1118, 1144], "q = (1/2, 0, 1/2)": [22, 55, 59, 64, 69, 73, 79, 82, 84, 86, 90, 93, 95, 107, 113, 118, 124, 127, 131, 137, 138, 141, 142, 151, 152, 155, 158, 160, 161, 168, 170, 173, 174, 182, 186, 190, 191, 201, 203, 206, 207, 212, 213, 215, 217, 218, 226, 231, 232, 236, 238, 240, 240, 244, 248, 249, 255, 260, 263, 270, 272, 280, 284, 284, 285, 304, 313, 325, 388, 402, 410, 411, 417, 418, 427, 434, 435, 449, 451, 451, 457, 474, 538, 540, 550, 551, 554, 554, 559, 561, 562, 570, 580, 581, 585, 586, 590, 591, 597, 608, 615, 618, 941, 944, 951, 953, 958, 959, 969, 975, 981, 987, 1018, 1029, 1033, 1036, 1040, 1042, 1052, 1056, 1056, 1065, 1086, 1114, 1114, 1144], "q = (0, 1/2, 0)": [46, 46, 67, 67, 77, 77, 86, 86, 96, 96, 99, 99, 109, 109, 116, 116, 120, 120, 131, 131, 149, 149, 156, 156, 161, 161, 166, 166, 170, 170, 176, 176, 188, 188, 194, 194, 202, 202, 206, 206, 207, 207, 216, 216, 220, 220, 223, 223, 230, 230, 241, 241, 246, 246, 254, 254, 261, 261, 266, 266, 269, 269, 274, 274, 279, 279, 316, 316, 391, 391, 412, 412, 422, 422, 434, 434, 440, 440, 446, 446, 459, 459, 537, 537, 552, 552, 561, 561, 563, 563, 565, 565, 570, 570, 591, 591, 594, 594, 601, 601, 604, 604, 941, 941, 948, 948, 958, 958, 982, 982, 1005, 1005, 1028, 1028, 1035, 1035, 1047, 1047, 1059, 1059, 1069, 1069, 1074, 1074, 1118, 1118], "q = (1/2, 1/2, 1/2)": [61, 61, 71, 71, 76, 76, 82, 82, 94, 94, 99, 99, 115, 115, 124, 124, 127, 127, 131, 131, 136, 136, 148, 148, 165, 165, 170, 170, 174, 174, 179, 179, 188, 188, 191, 191, 198, 198, 201, 201, 209, 209, 216, 216, 217, 217, 227, 227, 234, 234, 240, 240, 244, 244, 252, 252, 259, 259, 264, 264, 272, 272, 279, 279, 288, 288, 300, 300, 396, 396, 412, 412, 427, 427, 434, 434, 438, 438, 445, 445, 463, 463, 538, 538, 550, 550, 556, 556, 564, 564, 569, 569, 571, 571, 586, 586, 594, 594, 601, 601, 608, 608, 941, 941, 948, 948, 958, 958, 980, 980, 1005, 1005, 1020, 1020, 1033, 1033, 1048, 1048, 1056, 1056, 1076, 1076, 1080, 1080, 1120, 1120], "q = (1/2, 1/2, 0)": [61, 61, 64, 64, 75, 75, 88, 88, 95, 95, 105, 105, 107, 107, 122, 122, 128, 128, 131, 131, 142, 142, 149, 149, 160, 160, 168, 168, 172, 172, 183, 183, 188, 188, 193, 193, 200, 200, 206, 206, 211, 211, 213, 213, 219, 219, 226, 226, 232, 232, 241, 241, 249, 249, 257, 257, 258, 258, 263, 263, 266, 266, 281, 281, 291, 291, 294, 294, 391, 391, 415, 415, 421, 421, 427, 427, 438, 438, 447, 447, 463, 463, 542, 542, 553, 553, 558, 558, 565, 565, 566, 566, 578, 578, 583, 583, 591, 591, 599, 599, 611, 611, 941, 941, 948, 948, 958, 958, 981, 981, 1004, 1004, 1024, 1024, 1035, 1035, 1039, 1039, 1059, 1059, 1070, 1070, 1090, 1090, 1117, 1117], "q = (0, 1/2, 1/2)": [63, 63, 66, 66, 78, 78, 88, 88, 93, 93, 104, 104, 106, 106, 112, 112, 121, 121, 131, 131, 142, 142, 155, 155, 162, 162, 167, 167, 180, 180, 184, 184, 189, 189, 192, 192, 195, 195, 198, 198, 206, 206, 215, 215, 225, 225, 228, 228, 236, 236, 241, 241, 249, 249, 254, 254, 259, 259, 264, 264, 272, 272, 277, 277, 281, 281, 302, 302, 394, 394, 413, 413, 425, 425, 431, 431, 436, 436, 444, 444, 458, 458, 542, 542, 551, 551, 558, 558, 562, 562, 570, 570, 577, 577, 590, 590, 592, 592, 600, 600, 605, 605, 941, 941, 948, 948, 958, 958, 982, 982, 1004, 1004, 1018, 1018, 1033, 1033, 1050, 1050, 1060, 1060, 1073, 1073, 1082, 1082, 1118, 1118]}, "dispersion_cm-1": {"(ζ, 0, 0)": {"ζ = 0": [0, 0, 0, 30, 55, 58, 62, 75, 75, 83, 84, 98, 101, 101, 111, 112, 121, "…", 1073, 1084, 1095, 1125, 1149], "ζ = 1/4*": [-30, 34, 38, 57, 59, 63, 76, 77, 82, 89, 91, 99, 103, 105, 108, "…", 1075, 1086, 1101, 1126, 1145], "ζ = 1/2": [-38, 53, 60, 60, 67, 77, 80, 85, 88, 90, 101, 101, 104, 108, 110, "…", 1080, 1085, 1108, 1130, 1137]}, "(0, ζ, 0)": {"ζ = 0": [0, 0, 0, 30, 55, 58, 62, 75, 75, 83, 84, 96, 101, 101, 112, 113, 123, "…", 1073, 1083, 1084, 1095, 1145], "ζ = 1/24*": [-3, 6, 13, 32, 56, 58, 63, 75, 76, 83, 84, 96, 100, 102, 112, "…", 1073, 1083, 1084, 1095, 1145], "ζ = 1/4*": [26, 36, 54, 60, 62, 70, 79, 81, 84, 87, 94, 96, 99, 109, 112, "…", 1071, 1079, 1081, 1102, 1136], "ζ = 1/2": [46, 46, 67, 67, 77, 77, 86, 86, 96, 96, 99, 99, 109, 109, 116, 116, 120, 120, 131, 131, 149, 149, 156, 156, 161, 161, 166, 166, 170, 170, "…", 1047, 1047, 1059, 1059, 1069, 1069, 1074, 1074, 1118, 1118]}, "(0, 0, ζ)": {"ζ = 0": [0, 0, 0, 30, 55, 58, 62, 75, 76, 83, 84, 98, 101, 101, 111, 115, 121, "…", 1073, 1084, 1095, 1125, 1146], "ζ = 1/4*": [3, 33, 35, 55, 55, 66, 72, 77, 79, 85, 85, 104, 106, 107, 107, "…", 1078, 1081, 1101, 1123, 1145], "ζ = 1/2": [-23, 52, 55, 60, 64, 73, 77, 82, 83, 85, 91, 103, 108, 111, 118, "…", 1073, 1086, 1108, 1118, 1144]}}, "density_of_states": {"bin_width_cm-1": 100, "percent_of_modes": [9, 21, 22, 3, 10, 13, 2, 0, 0, 7, 10, 2], "percent_imaginary": 0.1}, "mean_frequency_cm-1": null, "zero_point_energy_meV_per_atom": null, "vibrational_entropy_J_per_K_mol_atoms": null, "isochoric_heat_capacity_J_per_K_mol_atoms": null}, "structure": {"cell": {"a": 9.425, "b": 6.919, "c": 9.451, "beta": 119.77}, "sites": [["Ca", "2e", 0.0004, 0.25, 0.2648], ["Ca", "2e", 0.7553, 0.25, 0.503], ["Ca", "4f", 0.3374, 0.5022, 0.1692], ["Bi", "2e", 0.2165, 0.25, 0.7171], ["P", "2e", 0.0293, 0.25, 0.9032], ["P", "2e", 0.3732, 0.25, 0.4671], ["P", "2e", 0.5987, 0.25, 0.1303], ["O", "2e", 0.122, 0.25, 0.0903], ["O", "2e", 0.4102, 0.25, 0.0406], ["O", "2e", 0.4642, 0.25, 0.3691], ["O", "2e", 0.4966, 0.25, 0.6507], ["O", "2e", 0.6673, 0.25, 0.0132], ["O", "2e", 0.8442, 0.25, 0.8318], ["O", "2e", 0.9963, 0.25, 0.5033], ["O", "4f", 0.0856, 0.0719, 0.843], ["O", "4f", 0.2616, 0.0706, 0.4164], ["O", "4f", 0.3426, 0.5718, 0.7563]], "relaxed_in": "r²SCAN", "starting_structure": "a guess, made by putting other elements into another crystal's structure, and relaxing or resizing it with learned potentials"}, "ground_state": {"method": "r²SCAN", "program": "our DFT code", "energy_above_hull_meV_per_atom": 1, "magnetic_order": "none"}, "notes_on_the_results": {"notes": ["There are imaginary modes at 2 of the 8 wavevectors that were calculated. The lowest calculated mode is 38i cm⁻¹ at q = (1/2, 0, 0). It has 59% of its kinetic energy on O, 25% on Bi and 16% on Ca. O moves furthest. So the crystal would distort at 0 K, unless zero-point motion prevents it. Heat can make such a structure stable, which harmonic phonons can't show.", "The sums over the modes don't count as values, since they need every mode to be real. With every imaginary mode, which is 0.1% of all, taken as a real one of the same size, the sums over the zone give a mean frequency of 432 cm⁻¹, a zero-point energy of 80.3 meV per atom, and at 298 K an entropy of 19.5 and a heat capacity of 17.5 J/(K·mol of atoms). The lowest gap in the spectrum runs from 337 to 386 cm⁻¹.", "The remaining notes are on the crystal's structure and ground state.", "The ground state's band edges weren't searched for again with spin–orbit coupling, so its gap with that may be too wide.", "Without spin–orbit coupling, a wide gap in r²SCAN of an oxide of Bi is typically within about 10% of the measured edge of absorption."]}, "run_times": {"this_property": ["Our DFT code, r²SCAN single point, 319 runs: from 11 s (42 atoms, 32 k-points) to 2.7 min (84 atoms, 16 k-points) on 16 vCPUs, summing to 4.5 h.", "Our DFT code, r²SCAN DFPT permittivity and Born charges with their ground state (42 atoms, 24 k-points, further k-points of its own for the field's response): 89 s on 16 vCPUs (Intel Xeon).", "phonopy, phonon spectrum and thermal properties from given force constants (42 atoms): 51 s on 4 vCPUs (Intel Xeon).", "phonopy, phonon density of states from given force constants (42 atoms): 13 s on 4 vCPUs (Intel Xeon).", "phonopy, phonon dispersion from given force constants (42 atoms): 4 s on 4 vCPUs (Intel Xeon).", "Together these used 72 vCPU-hours."]}}